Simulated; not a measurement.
{"title": "Diffusion of Re through NbB₂, as an interstitial", "series": ["Guests in NbB₂, between the sites", "Re in conducting borides, oxides and phosphides, between the sites"], "method": "Plane-wave PAW DFT in our DFT code, in a neutral periodic cell of the ideal crystal, of fixed size, at 0 K, with no zero-point energy or spin–orbit coupling. The learned potential PET-OMat-S 1.0 proposed starting structures, and gives none of the values. r²SCAN relaxed them with quicker settings: a 2×2×2 k-mesh, a smearing of 0.2 eV, coarser grids, larger cores for a host's late metals, and plane waves that fade out around 390 eV. r²SCAN's energies are single points at those structures, on a 6×6×5 mesh (interpolated from a coarser one) with that cutoff at 450 eV and a search for lower electronic and magnetic states, and are extrapolated from a smearing of 0.1 eV to none. PBEsol, RPBE and optB86b-vdW gave single points on the coarse mesh, with spin only where r²SCAN has moments and with those structures stretched to each one's own lattice, and take r²SCAN's correction for the mesh.", "search": "The potential found 24 forms and tried 137 paths between them. r²SCAN then made 25 relaxations, screened the saddles that could matter by single points, and made 11 climbing-image elastic bands, from bent starts. No saddle's vibrations were calculated. The search lets the guest push out a host atom that stays near, but adds no other defect to the ideal crystal. This is diffusion through the perfect lattice, while in a real film grain boundaries are often much faster.", "definitions": "The migration barrier is the highest saddle of the lowest path found on which the guest can travel without end, over the defect's lowest form. The highest saddle over the guest's own element is the solution energy plus the barrier. The guest comes from hexagonal close-packed Re. A relaxation volume is by how much the defect would swell the crystal at a fixed shape (which the bulk modulus also assumes), and directions are on the conventional cell's three axes.", "known_errors": "Interstitials' barriers in compounds haven't been checked against measurements. In tests, a final mesh 1.6 times as dense moved 9 barriers by 0.01 eV on average (0.4% of their size, and 0.03 eV at most), and 21 vacancies' formation energies by 0.03 eV on average (1.4% of their size, and 0.13 eV at most). Cells of twice the size moved 14 barriers by 0.09 eV on average (3.0% of their size, and 0.39 eV at most), and 12 vacancies' formation energies by 0.07 eV on average (2.3% of their size, and 0.29 eV at most). VASP in our DFT code's place moved 7 barriers by 0.01 eV on average (0.3% of their size, and 0.02 eV at most), and 4 vacancies' formation energies by 0.01 eV on average (0.3% of their size, and 0.02 eV at most). The search can miss a lower path or form. Of 53 routes that a test searched again, twice as hard and with other potentials, 4 ended with a saddle or a resting form over 0.1 eV lower, and 2 with one that much higher, by up to 23% of the barrier. ", "host": {"name": "NbB₂", "structure": "AlB₂ type", "space_group": "P6/mmm (191)", "r²SCAN lattice constants, Å": [3.102, 3.102, 3.324], "r²SCAN bulk modulus, GPa": 297, "supercell": "192 sites, at least 12.41 Å from their images", "formation energy, eV per atom": {"r²SCAN": -0.75, "PBEsol": -0.79, "RPBE": -0.71, "optB86b-vdW": -0.74}, "r²SCAN mean Bader charges, e": {"Nb": 1.42, "B": -0.71}}, "values": {"migration barrier, eV": {"r²SCAN": 3.19, "PBEsol": 2.91, "RPBE": 2.93, "optB86b-vdW": 2.97}, "solution energy, eV": {"r²SCAN": 8.57, "PBEsol": 8.94, "RPBE": 8.36, "optB86b-vdW": 8.56}, "highest saddle over the guest's own element, eV": {"r²SCAN": 11.76, "PBEsol": 11.84, "RPBE": 11.29, "optB86b-vdW": 11.53}, "directions": "That barrier is for travel within the (0 0 1) plane or any equivalent.", "migration barrier in all three dimensions (an upper bound), eV": {"r²SCAN": 3.66, "PBEsol": 3.54, "RPBE": 3.5, "optB86b-vdW": 3.52}, "with the guest never resting on a host atom's site": {"lowest such form over the lowest of all, eV": {"PBEsol": 3.12, "RPBE": 2.85, "optB86b-vdW": 2.95}, "migration barrier from that form, eV": {"PBEsol": -0.02, "RPBE": 0.32, "optB86b-vdW": 0.14}}}, "rates": {"about": "Each is log₁₀ of a rate in s⁻¹, as ν exp(−E/kT) with that functional's energy. ν is 15 THz, the frequency in a sine-shaped well of the limiting hop's r²SCAN height, length and mass. That leaves out the entropy and the number of equivalent hops, which can add two or more decades, and an error of 0.1 eV is 0.75 decades at 400 °C.", "one interstitial's passages over the highest saddle": {"100 °C": {"r²SCAN": -29.9, "PBEsol": -26.1, "RPBE": -26.4, "optB86b-vdW": -27.0}, "400 °C": {"r²SCAN": -10.7, "PBEsol": -8.6, "RPBE": -8.7, "optB86b-vdW": -9.1}, "800 °C": {"r²SCAN": -1.8, "PBEsol": -0.5, "RPBE": -0.6, "optB86b-vdW": -0.8}}}, "the lowest form, in r²SCAN": {"form": "The guest is on a site of B, 0.05 Å from its centre. Empty or shared site: B (1.7 Å from the guest). An atom of B (2.0 Å from the guest) lies off the sites, 1.55 Å from an atom of B. An atom of B (2.0 Å from the guest) lies off the sites, 1.55 Å from an atom of B.", "guest's nearest atoms' distances, Å": {"B": [2.0, 2.0, 2.04, 2.04]}, "guest's moment, μB": 0.0, "relaxation volume, Å³": 26.5, "atoms around the guest (x y z from it, Å)": "B 1.70 1.06 0.00; B -1.70 1.06 0.00; B 0.00 -1.89 0.78; B 0.00 -1.89 -0.78; Nb 0.00 1.91 1.82; Nb 0.00 1.91 -1.82; Nb 1.64 -0.86 1.90; Nb 1.64 -0.86 -1.91; Nb -1.64 -0.86 1.91; Nb -1.64 -0.86 -1.91; B 1.45 -2.63 0.00; B -1.45 -2.63 0.00; B 3.12 0.05 0.00; B -3.12 0.05 0.00; B 1.57 2.78 0.00; B -1.57 2.78 0.00; B 0.00 0.05 3.39; B 0.00 0.05 -3.39; B -3.04 -1.72 0.00; B 3.04 -1.72 0.00"}, "the highest saddle, in r²SCAN": {"on a hop in which": "an atom of B moves 2.28 Å", "guest's nearest atoms' distances, Å": {"B": [1.98, 2.01, 2.19, 2.19]}, "guest's Bader charge, e": -0.08, "guest's Bader volume, Å³": 14.1, "guest's moment, μB": 0.0, "relaxation volume, Å³": 27.6, "atoms around the guest (x y z from it, Å)": "B -0.90 -0.49 -1.69; B -0.52 -0.30 1.92; B 2.08 -0.68 -0.06; B 0.46 2.14 -0.06; B -2.54 0.43 -0.08; B -0.90 -2.44 -0.07; Nb -1.20 1.60 1.69; Nb 0.77 -1.86 1.69; Nb 0.75 -1.76 -1.86; Nb -1.12 1.55 -1.86; Nb 2.09 1.21 1.64; Nb 2.07 1.19 -1.74; B 2.16 -2.47 -0.08; B -1.05 3.11 -0.07; B 0.50 0.29 3.24; Nb -2.49 -1.45 1.64; B -2.60 2.19 -0.09; B 0.60 -3.36 -0.09; B 0.55 0.32 -3.39"}, "path": {"about": "Energies here are r²SCAN's with the quicker settings, over form A, which is the lowest with the final ones. These hops can be repeated without end, and each round advances the guest by 1.55 Å along [1 0 0] on average.", "forms": {"A": {"energy, eV": 0.0, "form": "The guest is on a site of B, 0.05 Å from its centre. Empty or shared site: B (1.7 Å from the guest). An atom of B (2.0 Å from the guest) lies off the sites, 1.55 Å from an atom of B. An atom of B (2.0 Å from the guest) lies off the sites, 1.55 Å from an atom of B."}, "B": {"energy, eV": 0.39, "form": "The guest is on a site of B, 0.08 Å from its centre. An atom of B (2.0 Å from the guest) lies off the sites, 1.6 Å from an atom of B."}, "C": {"energy, eV": 3.01, "form": "The guest lies off the sites, 0.9 Å from the nearest. Empty or shared sites: B (0.9 Å from the guest), B (0.9 Å from the guest). An atom of B (2.0 Å from the guest) lies off the sites, 1.66 Å from an atom of B. An atom of B (2.0 Å from the guest) lies off the sites, 1.66 Å from an atom of B."}}, "hops": [{"from": "A", "to": "B", "in which": "an atom of B moves 2.63 Å", "top, eV": 0.87}, {"from": "B", "to": "C", "in which": "an atom of B moves 2.28 Å", "top, eV": 3.1}, {"from": "C", "to": "B", "in which": "an atom of B moves 2.28 Å", "top, eV": 3.1}, {"from": "B", "to": "A", "in which": "an atom of B moves 2.63 Å", "top, eV": 0.87}]}, "notes_on_the_results": {"doubts": ["In r²SCAN this ideal crystal would gain by forming vacancies at any chemical potentials, so a real one probably differs from it, and nothing is given for an equilibrium."]}, "run_times": ["r²SCAN relaxation of the perfect supercell, in our DFT code (192 atoms): 84 s on 16 vCPUs (AMD EPYC).", "r²SCAN single points at the full cutoff, on the fine mesh with a search for lower electronic states, and on the coarse mesh, in our DFT code (192 atoms): 915 s on 16 vCPUs (AMD EPYC).", "single points in PBEsol, RPBE, optB86b-vdW, in our DFT code (192 atoms): 191 s on 8 vCPUs (AMD EPYC).", "relaxations of a reference crystal or molecule in each functional, in our DFT code, 8 runs (1 to 36 atoms): 4 to 37 s each on 8 vCPUs (AMD EPYC).", "a search for forms and paths with the learned potential PET-OMat-S 1.0, which only proposes structures (193 atoms): 3,643 s on 8 vCPUs (Intel Xeon).", "a stretch of the search for the lowest path, which is many r²SCAN relaxations and elastic bands, in our DFT code (193 atoms): 467 s on one H100.", "r²SCAN single points at the full cutoff, on the fine mesh with a search for lower electronic states, and on the coarse mesh, in our DFT code, 6 runs (193 atoms): 34 to 42 s each on one H100.", "single points in PBEsol, RPBE, optB86b-vdW, in our DFT code (193 atoms): 41 s on one H100."]}